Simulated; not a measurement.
{"title": "Ge dissolved in NbO-type WN", "series": ["Ge in conducting nitrides, between the sites", "Ge in conducting nitrides, on a metal's site", "Ge in conducting nitrides, on a non-metal's site", "Guests in NbO-type WN, between the sites", "Guests in NbO-type WN, on the N site", "Guests in NbO-type WN, on the W site"], "method": "Plane-wave PAW DFT in our DFT code, in a neutral periodic cell of the ideal crystal, of fixed size, at 0 K, with no zero-point energy or spin–orbit coupling. The learned potential PET-OMat-S 1.0 proposed starting structures, and gives none of the values. r²SCAN relaxed them with quicker settings: a 2×2×2 k-mesh, a smearing of 0.2 eV, coarser grids, larger cores for a host's late metals, and plane waves that fade out around 390 eV. r²SCAN's energies are single points at those structures, on a 6×6×6 mesh (interpolated from a coarser one) with that cutoff at 510 eV and a search for lower electronic and magnetic states, and are extrapolated from a smearing of 0.1 eV to none. PBEsol, RPBE and optB86b-vdW gave single points on the coarse mesh, with spin only where r²SCAN has moments and with those structures stretched to each one's own lattice, and take r²SCAN's correction for the mesh.", "definitions": "A solution energy is that of putting one guest atom in the crystal, and is positive where that costs energy. The guest comes from diamond-cubic Ge. A removed host atom goes to a reservoir at either of two limits. Each is where the host meets that pure element (body-centred cubic W; N₂ gas) or, if that comes first, where the other element's vacancies cost nothing. Each method has its own limits, which are named as in r²SCAN. These are outer bounds, which ignore antisites, the host's other compounds and any that the guest would form. A relaxation volume is by how much the defect would swell a free crystal, from the cell's pressure. The strain energy is roughly what that swelling would take off the solution energy, and hasn't been taken off. A route's highest saddle includes the making of any vacancy, and so is its activation energy in equilibrium, along its easiest direction. Routes and sites that aren't listed aren't compared, and may be lower.", "known_errors": "These solution energies haven't been checked against measurements. Interstitials' barriers in compounds haven't been checked against measurements. In tests, a final mesh 1.6 times as dense moved 9 solution energies by 0.03 eV on average (0.9% of their size, and 0.06 eV at most). Cells of twice the size moved 15 solution energies by 0.05 eV on average (1.4% of their size, and 0.19 eV at most). VASP in our DFT code's place moved 9 solution energies by 0.01 eV on average (0.3% of their size, and 0.03 eV at most).", "host": {"name": "NbO-type WN", "structure": "NbO type, which is rock salt with ordered vacancies on a quarter of both sites", "space_group": "Pm-3m (221)", "r²SCAN lattice constants, Å": [4.101, 4.101, 4.101], "r²SCAN bulk modulus, GPa": 371, "supercell": "96 sites, at least 11.6 Å from their images", "formation energy, eV per atom": {"r²SCAN": -0.48, "PBEsol": -0.55, "RPBE": -0.24, "optB86b-vdW": -0.54}, "r²SCAN mean Bader charges, e": {"W": 1.51, "N": -1.51}, "r²SCAN chemical potentials, in eV from the pure elements'": {"W-rich": {"W": 0.0, "N": -0.96}, "N-rich": {"W": -0.96, "N": 0.0}}}, "sites": {"on the W site": {"solution energy, eV": {"against pure W": {"r²SCAN": 4.13, "PBEsol": 3.8, "RPBE": 3.84, "optB86b-vdW": 3.87}, "W-rich": {"r²SCAN": 4.13, "PBEsol": 3.8, "RPBE": 3.84, "optB86b-vdW": 3.87}, "N-rich": {"r²SCAN": 3.17, "PBEsol": 2.71, "RPBE": 3.36, "optB86b-vdW": 2.79}}, "agreement": "r²SCAN, PBEsol, RPBE and optB86b-vdW put its value against pure W from 3.80 to 4.13 eV, a spread of 8% of r²SCAN's value.", "in r²SCAN": {"guest's nearest atoms' distances, Å": {"N": [2.11, 2.11, 2.11, 2.11]}, "guest's Bader charge, e": 1.07, "guest's Bader volume, Å³": 11.0, "guest's moment, μB": 0.0, "relaxation volume, Å³": -0.4, "those distances in the perfect crystal, Å": {"N": [2.05, 2.05, 2.05, 2.05]}, "guest's distance from the site, Å": 0.0, "largest move of a host atom, Å": 0.06, "strain energy of the fixed cell, eV": 0.0, "atoms around the guest (x y z from it, Å)": "N 2.11 0.00 0.00; N -2.11 0.00 0.00; N 0.00 0.00 2.11; N 0.00 0.00 -2.11; W 2.05 2.02 0.00; W -2.05 2.02 0.00; W 2.05 -2.02 0.00; W -2.05 -2.02 0.00; W 0.00 2.02 -2.05; W 0.00 2.02 2.05; W 0.00 -2.02 -2.05; W 0.00 -2.03 2.05"}}, "on the N site": {"solution energy, eV": {"against pure N": {"r²SCAN": 4.97, "PBEsol": 4.74, "RPBE": 4.4, "optB86b-vdW": 4.94}, "W-rich": {"r²SCAN": 4.01, "PBEsol": 3.65, "RPBE": 3.92, "optB86b-vdW": 3.85}, "N-rich": {"r²SCAN": 4.97, "PBEsol": 4.74, "RPBE": 4.4, "optB86b-vdW": 4.94}}, "agreement": "r²SCAN, PBEsol, RPBE and optB86b-vdW put its value against pure N from 4.40 to 4.97 eV, a spread of 11% of r²SCAN's value.", "in r²SCAN": {"guest's nearest atoms' distances, Å": {"N": [2.01, 2.01, 2.01, 2.01, 2.61]}, "guest's Bader charge, e": 1.13, "guest's Bader volume, Å³": 10.5, "guest's moment, μB": 0.0, "relaxation volume, Å³": 9.3, "those distances in the perfect crystal, Å": {"W": [2.05, 2.05, 2.05, 2.05]}, "guest's distance from the site, Å": 1.5, "largest move of a host atom, Å": 0.17, "strain energy of the fixed cell, eV": 0.09, "atoms around the guest (x y z from it, Å)": "N 0.00 -1.94 -0.54; N -1.94 0.00 -0.54; N 1.94 0.00 -0.54; N 0.00 1.94 -0.54; N 0.00 0.00 -2.61; W 0.00 -2.20 1.58; W -2.20 0.00 1.58; W 2.21 0.00 1.58; W 0.00 2.21 1.58; W 2.13 -2.13 -0.54; W -2.13 -2.13 -0.54; W 2.13 2.13 -0.54; W -2.13 2.13 -0.54; W 0.00 -2.07 -2.66; W -2.07 0.00 -2.66; W 0.00 2.07 -2.66; W 2.07 0.00 -2.66"}}, "added, as an interstitial": {"solution energy, eV": {"r²SCAN": 2.61, "PBEsol": 2.43, "RPBE": 2.85, "optB86b-vdW": 2.62}, "agreement": "r²SCAN, PBEsol, RPBE and optB86b-vdW put it from 2.43 to 2.85 eV, a spread of 16% of r²SCAN's value.", "in r²SCAN": {"form": "The guest lies off the sites, 2.05 Å from the nearest.", "guest's nearest atoms' distances, Å": {"N": [1.95, 1.95, 1.95, 1.95, 1.96, 1.96]}, "guest's Bader charge, e": 2.21, "guest's Bader volume, Å³": 6.1, "guest's moment, μB": 0.0, "relaxation volume, Å³": 11.0, "atoms around the guest (x y z from it, Å)": "N 0.00 -1.95 0.00; N 0.00 1.95 0.00; N -1.95 0.00 0.00; N 1.95 0.00 0.00; N 0.00 0.00 1.96; N 0.00 0.00 -1.96; W 0.00 2.13 2.13; W 2.13 0.00 -2.13; W 0.00 -2.13 -2.13; W -2.13 0.00 2.13; W -2.13 0.00 -2.13; W 0.00 -2.13 2.13; W 2.13 0.00 2.13; W 0.00 2.13 -2.13; W -2.14 2.14 0.00; W -2.14 -2.14 0.00; W 2.14 2.14 0.00; W 2.14 -2.14 0.00", "strain energy of the fixed cell, eV": 0.13}}}, "compared": {"W-rich": {"lowest of these sites": {"r²SCAN": "interstitial", "PBEsol": "interstitial", "RPBE": "interstitial", "optB86b-vdW": "interstitial"}, "each route's highest saddle over the guest on its lowest site, eV": {"as an interstitial": {"r²SCAN": 5.23, "PBEsol": 4.89, "RPBE": 4.61, "optB86b-vdW": 4.82}}}, "N-rich": {"lowest of these sites": {"r²SCAN": "interstitial", "PBEsol": "interstitial", "RPBE": "interstitial", "optB86b-vdW": "interstitial"}, "each route's highest saddle over the guest on its lowest site, eV": {"as an interstitial": {"r²SCAN": 5.23, "PBEsol": 4.89, "RPBE": 4.61, "optB86b-vdW": 4.82}}}}, "run_times": ["r²SCAN relaxation of the perfect supercell, in our DFT code (96 atoms): 46 s on 16 vCPUs (AMD EPYC).", "r²SCAN single points at the full cutoff, on the fine mesh with a search for lower electronic states, and on the coarse mesh, in our DFT code, 5 runs (96 to 97 atoms): 579 to 2,181 s each on 16 vCPUs (AMD EPYC, Intel Xeon).", "single points in PBEsol, RPBE, optB86b-vdW, in our DFT code, 4 runs (96 to 97 atoms): 85 to 225 s each on 8 vCPUs (AMD EPYC).", "relaxations of a reference crystal or molecule in each functional, in our DFT code, 8 runs (1 to 8 atoms): 8 to 21 s each on 8 vCPUs (AMD EPYC).", "a search for single sites' forms with the learned potential PET-OMat-S 1.0, which only proposes structures, 2 runs (96 atoms): 48 to 75 s each on 4 vCPUs (Intel Xeon).", "r²SCAN relaxations of one site, in our DFT code, 2 runs (96 atoms): 140 to 252 s each on 8 vCPUs (AMD EPYC, Intel Xeon).", "a search for forms and paths with the learned potential PET-OMat-S 1.0, which only proposes structures, 2 runs (97 atoms): 709 to 1,056 s each on 8 vCPUs (Intel Xeon).", "a stretch of the search for the lowest path, which is many r²SCAN relaxations and elastic bands, in our DFT code, 3 runs (97 atoms): 801 to 2,723 s each on 16 vCPUs (AMD EPYC, Intel Xeon).", "a search for forms and paths with the learned potential PET-MAD-S 1.6, which only proposes structures (97 atoms): 1,836 s on 8 vCPUs (Intel Xeon)."]}